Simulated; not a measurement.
{"title": "Diffusion of I through Pd, as an interstitial", "series": ["I in elemental metals, between the sites", "Light impurities in Pd, between the sites"], "method": "Plane-wave PAW DFT in VASP 6.6.1, in a neutral periodic cell of the ideal crystal, of fixed size, with no spin–orbit coupling. The supercells have no spin, though PBEsol tested the guest's main structures for a moment. The learned potentials PET-OMat-S 1.0 and PET-MAD-S 1.6 proposed structures and shaped the optimiser's steps, and give none of the values. r²SCAN relaxed them with quicker settings: a coarse 2×2×2 k-mesh, a smearing of 0.2 eV, a cutoff of 400 eV, and softer PAW datasets, some with fewer semicore shells. Those also gave the guest's force constants, by central differences with the host held still. Its final energies are single points at 500 eV, with the recommended or harder datasets, on a 5×5×5 mesh in the coarse mesh's density (Harris's energy), extrapolated from a smearing of 0.1 eV to none. For those each structure was given any symmetry that it had within 0.1 Å, and stretched to those datasets' lattice, which was relaxed at 800 eV. r²SCAN+rVV10, PBEsol and RPBE gave single points at those structures on the coarse mesh, stretched to each one's own lattice (for r²SCAN+rVV10 only to first order, by the pressure), and take r²SCAN's correction for the mesh and its force constants. Each relaxed its own gases and elements.", "search": "Between them the potentials found 6 forms and tried 45 paths. r²SCAN's runs on those that could matter numbered 15 for single points, 3 for relaxations and 2 for searches for saddles. Each new saddle that converged was followed down to its ends. Twenty random cases were searched again, harder and from another seed but with the same potentials. They gave no path that was over 0.02 eV (1%) lower. The guest may push out a host atom that stays near, but the crystal has no other defect. In a real film, grain boundaries are often much faster than the lattice.", "definitions": "A migration barrier is the highest saddle of the lowest path found on which the guest can travel without end in those directions, over its lowest form. Directions are on the conventional cell's three axes. The diffusivity is a lone interstitial's, from harmonic transition-state theory for each hop found, summed over the crystal's network of them. It counts only the guest's own vibrations, and leaves out the host's, tunnelling, recrossing, expansion, melting and changes of phase. The theory fails where a barrier is under a few kT, and an error of 0.1 eV is 0.75 decades at 400 °C. The activation energy and D₀ are those of the tangent to ln D against 1/kT. The permeability is the interstitials' steady flux times a film's thickness, with 1 bar of each named gas on one side and no guest on the other. It assumes a dilute solution, surfaces in equilibrium with the gases, and that no compound of the guest forms, so under a reactive gas it's only a coefficient, to be scaled down to the guest's real activity. A relaxation volume is the defect's swelling of the crystal at a fixed shape: the rise in the cell's pressure times its volume, over the bulk modulus for an even scaling of the perfect crystal. A free crystal's can differ much where the crystal is anisotropic or its atoms shift under pressure, and a small one even in sign. The strain energy is roughly what the even swelling would release, and hasn't been taken off.", "known_errors": "We found no sound measurement for this sort of guest and host, so these values are unchecked. In tests, a still finer mesh moved barriers by up to 0.04 eV (3%) in eight cases, harder datasets at 600 eV by up to 0.01 eV (1%) in six, and a self-consistent density by as much in five. The fine mesh's own correction can be 0.2 eV (about 10%), so the path that the coarse one chose may not be quite the lowest. The cell's size wasn't tested. Relaxation volumes come from the coarse mesh, and were up to 12% off for five interstitials, and probably about 20% for copper's vacancy, though one doubtful test gave 50%. A hop that seemed to lie well under the highest had only one single point, which can miss its top.", "doubts": ["With spin, r²SCAN makes this crystal ferromagnetic, though PBEsol doesn't. These runs leave that out.", "Some of these results are doubtful; see the notes after them."], "host": {"name": "Pd", "structure": "face-centred cubic", "space_group": "Fm-3m (225)", "r²SCAN lattice constants, Å": [3.915, 3.915, 3.915], "r²SCAN bulk modulus, under a uniform stretch with no relaxation, GPa": 184, "supercell": "108 sites, about 12 Å or more from their images"}, "traps": "In r²SCAN, a vacancy binds this guest by 4.81 eV. With vacancies in equilibrium, r²SCAN has only about 10^-27 of the guests as interstitials at 400 °C. So a measured diffusivity would be that much lower, unless the guest moves faster with vacancies, which wasn't calculated. Such traps lower the effective diffusivity, but not the steady permeation by interstitials.", "values": {"migration barrier in all three dimensions, eV": {"static": {"r²SCAN": 0.54, "r²SCAN+rVV10": 0.55, "PBEsol": 0.59, "RPBE": 0.51}, "with zero-point energies": {"r²SCAN": 0.53, "r²SCAN+rVV10": 0.54, "PBEsol": 0.57, "RPBE": 0.5}}, "agreement": "r²SCAN, r²SCAN+rVV10, PBEsol and RPBE put the lowest static barrier from 0.51 to 0.59 eV, a spread of 15% of r²SCAN's value.", "diffusivity": {"log₁₀ D, with D in m²/s": {"100 °C": {"r²SCAN": -13.2, "r²SCAN+rVV10": -13.4, "PBEsol": -14.0, "RPBE": -12.9}, "400 °C": {"r²SCAN": -10.0, "r²SCAN+rVV10": -10.1, "PBEsol": -10.5, "RPBE": -9.8}, "800 °C": {"r²SCAN": -8.6, "r²SCAN+rVV10": -8.7, "PBEsol": -8.9, "RPBE": -8.5}}, "activation energy at 400 °C, eV": {"r²SCAN": 0.52, "r²SCAN+rVV10": 0.54, "PBEsol": 0.58, "RPBE": 0.5}, "log₁₀ D₀ at 400 °C, with D₀ in m²/s": {"r²SCAN": -6.1, "r²SCAN+rVV10": -6.1, "PBEsol": -6.2, "RPBE": -6.1}}, "log₁₀ of the permeability, in atoms m⁻¹ s⁻¹": {"under I₂": {"100 °C": {"r²SCAN": -45.5, "r²SCAN+rVV10": -45.2, "PBEsol": -50.4, "RPBE": -44.7}, "400 °C": {"r²SCAN": -17.0, "r²SCAN+rVV10": -16.8, "PBEsol": -19.7, "RPBE": -16.5}, "800 °C": {"r²SCAN": -3.7, "r²SCAN+rVV10": -3.6, "PBEsol": -5.4, "RPBE": -3.4}}, "under HI and H₂": {"100 °C": {"r²SCAN": -47.2, "r²SCAN+rVV10": -46.7, "PBEsol": -52.2, "RPBE": -45.9}, "400 °C": {"r²SCAN": -18.1, "r²SCAN+rVV10": -17.8, "PBEsol": -20.9, "RPBE": -17.4}, "800 °C": {"r²SCAN": -4.6, "r²SCAN+rVV10": -4.4, "PBEsol": -6.3, "RPBE": -4.1}}}}, "the lowest form, in r²SCAN": {"form": "The guest lies 1.02 Å from the nearest site, which is one of Pd. Site with no atom of its own within 0.7 Å: Pd (1.0 Å from the guest). An atom of Pd (2.3 Å from the guest) lies off the sites, or shares one.", "guest's nearest atoms' distances, Å": {"Pd": [2.33, 2.44, 2.44, 2.44, 2.44, 2.96, 2.96, 2.96, 2.96, 2.97]}, "guest's Bader charge, e": 0.54, "guest's Bader volume, Å³": 16.5, "quanta of the guest's vibrations, meV": [21, 21, 28], "relaxation volume, Å³": 37.4, "strain energy of the fixed cell, eV": 0.5, "atoms around the guest (x y z from it, Å)": "Pd 2.33 0.00 0.00; Pd -1.08 0.00 -2.19; Pd -1.08 0.00 2.19; Pd -1.08 -2.19 0.00; Pd -1.08 2.19 0.00; Pd 1.07 -1.95 -1.95; Pd 1.07 1.95 -1.95; Pd 1.07 -1.95 1.95; Pd 1.07 1.95 1.95; Pd -2.97 0.00 0.00"}, "the highest saddle for travel in all three dimensions, in r²SCAN": {"on a hop in which": "an atom of Pd moves 1.86 Å and the guest moves 1.44 Å", "form": "The guest lies 0.88 Å from the nearest site, which is one of Pd. Sites with no atom of their own within 0.7 Å: Pd (0.9 Å from the guest), Pd (3.6 Å from the guest). An atom of Pd (2.3 Å from the guest) lies off the sites, or shares one. An atom of Pd (4.6 Å from the guest) lies off the sites, or shares one.", "guest's nearest atoms' distances, Å": {"Pd": [2.33, 2.36, 2.54, 2.54, 2.58, 2.58, 2.92, 2.92]}, "guest's Bader charge, e": 0.54, "guest's Bader volume, Å³": 16.6, "quanta of the guest's vibrations, meV": [13, 19, 33], "relaxation volume, Å³": 38.4, "strain energy of the fixed cell, eV": 0.52, "atoms around the guest (x y z from it, Å)": "Pd 1.64 1.64 0.17; Pd -1.67 -1.67 0.07; Pd 0.66 -1.41 -2.00; Pd -1.41 0.66 -2.00; Pd 0.64 -1.40 2.07; Pd -1.40 0.64 2.07; Pd 2.60 -1.33 0.04; Pd -1.33 2.60 0.04; Pd 2.65 0.62 -2.03; Pd 0.62 2.65 -2.03; Pd -3.35 0.63 0.04; Pd 0.63 -3.35 0.04"}, "path": {"about": "These hops can be repeated without end, with any steps between forms that differ by under 0.35 Å, which are taken to have no barrier and aren't listed. Energies here are r²SCAN's with the quicker settings, which can be 0.1 eV or more off, over form A, which is the lowest. A form with no energy wasn't fully relaxed in DFT, and its shape may be a learned potential's.", "forms": {"A": {"energy, eV": 0.0, "form": "The guest lies 1.02 Å from the nearest site, which is one of Pd. Site with no atom of its own within 0.7 Å: Pd (1.0 Å from the guest). An atom of Pd (2.3 Å from the guest) lies off the sites, or shares one.", "guest's nearest atoms' distances, Å": {"Pd": [2.33, 2.44, 2.44, 2.44, 2.44, 2.96, 2.96, 2.96, 2.96, 2.97]}}, "B": {"energy, eV": null, "form": "The guest lies 0.7 Å from the nearest site, which is one of Pd. Site with no atom of its own within 0.7 Å: Pd (0.7 Å from the guest). An atom of Pd (2.4 Å from the guest) lies off the sites, or shares one.", "guest's nearest atoms' distances, Å": {"Pd": [2.4, 2.51, 2.51, 2.51, 2.52, 2.86, 2.86, 2.87, 2.87]}}, "C": {"energy, eV": 0.06, "form": "The guest lies 1.79 Å from the nearest site, which is one of Pd.", "guest's nearest atoms' distances, Å": {"Pd": [2.37, 2.37, 2.37, 2.45, 2.45, 2.45, 3.07]}}}, "hops": [{"from": "A", "to": "B", "top, eV": null, "note": "No saddle was shown to join these forms. The path is a learned potential's or a straight one, which DFT checked only by single points."}, {"from": "B", "to": "C", "top, eV": null, "note": "No saddle was shown to join these forms. The path is a learned potential's or a straight one, which DFT checked only by single points."}, {"from": "C", "to": "B", "top, eV": null, "note": "No saddle was shown to join these forms. The path is a learned potential's or a straight one, which DFT checked only by single points."}, {"from": "B", "to": "A", "top, eV": null, "note": "No saddle was shown to join these forms. The path is a learned potential's or a straight one, which DFT checked only by single points."}, {"from": "A", "to": "A", "in which": "an atom of Pd moves 1.86 Å and the guest moves 1.44 Å", "top, eV": 0.59}]}, "notes_on_the_results": {"doubts": ["The fixed cell holds 0.50 eV of strain with the lowest interstitial, and in a larger one its energy would probably be lower by half of that or more.", "The fixed cell holds 0.52 eV of strain with the highest saddle, and in a larger one its energy would probably be lower by half of that or more.", "At a limiting saddle it's mostly the host's atoms that move, so its prefactor assumes a quantum of 20 meV for them."]}, "run_times": ["a perfect crystal, relaxed in r²SCAN in VASP, 3 runs (1 atoms): 55 to 82 s each on 32 vCPUs (AMD EPYC).", "a perfect crystal, relaxed in PBEsol in VASP, 2 runs (1 atoms): 44 to 87 s each on 32 vCPUs (AMD EPYC).", "a perfect crystal, relaxed in RPBE in VASP, 2 runs (1 atoms): 51 to 67 s each on 32 vCPUs (AMD EPYC).", "a perfect crystal, relaxed in r²SCAN+rVV10 in VASP, 2 runs (1 atoms): 38 to 64 s each on 32 vCPUs (AMD EPYC).", "a reference gas, relaxed in r²SCAN in VASP, with its vibrations, 3 runs (2 atoms): 191 to 381 s each on 16 vCPUs (AMD EPYC, Intel Xeon).", "a reference gas, relaxed in PBEsol in VASP, with its vibrations, 3 runs (2 atoms): 65 to 195 s each on 16 vCPUs (AMD EPYC).", "a reference gas, relaxed in RPBE in VASP, with its vibrations, 3 runs (2 atoms): 65 to 102 s each on 16 vCPUs (AMD EPYC).", "a reference gas, relaxed in r²SCAN+rVV10 in VASP, with its vibrations, 3 runs (2 atoms): 435 to 550 s each on 16 vCPUs (AMD EPYC, Intel Xeon).", "single points in r²SCAN and r²SCAN+rVV10 in VASP, with Bader charges by critic2, and r²SCAN's levels on the fine mesh, 5 runs (108 to 109 atoms): 3,370 to 7,175 s each on 32 vCPUs (AMD EPYC, Intel Xeon).", "a PBEsol single point in VASP, on the coarse mesh, 5 runs (108 to 109 atoms): 579 to 1,519 s each on 16 vCPUs (AMD EPYC, Intel Xeon).", "a RPBE single point in VASP, on the coarse mesh, 5 runs (108 to 109 atoms): 672 to 1,452 s each on 16 vCPUs (AMD EPYC, Intel Xeon).", "a search for forms and paths with the learned potential PET-OMat-S 1.0, which only proposes structures (109 atoms): 457 s on 8 vCPUs (AMD EPYC).", "a search for forms and paths with the learned potential PET-MAD-S 1.6, which only proposes structures (109 atoms): 492 s on 8 vCPUs (AMD EPYC).", "the choice of the next runs, with any further paths from the learned potential PET-OMat-S 1.0, 6 runs: 3 to 138 s each on 4 vCPUs (AMD EPYC).", "a r²SCAN single point in VASP, to screen a proposed structure, 15 runs (109 atoms): 876 to 2,166 s each on 16 vCPUs (AMD EPYC, Intel Xeon).", "a r²SCAN relaxation in VASP, with the guest's force constants, 3 runs (109 atoms): 3,159 to 5,172 s each on 32 vCPUs (AMD EPYC, Intel Xeon).", "a r²SCAN search for a saddle in VASP, with the guest's force constants and a descent to its ends, 2 runs (109 atoms): 6,906 to 18,133 s each on 32 vCPUs (AMD EPYC, Intel Xeon).", "PBEsol single points in VASP, with and without spin, 2 runs (109 atoms): 2,529 to 3,203 s each on 16 vCPUs (AMD EPYC, Intel Xeon)."]}